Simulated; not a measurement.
{"reaction": "RhCl(CO) + SiH4 → RhH(SiH3)Cl(CO)", "what": "Oxidative addition in the gas: the metal inserts into the Si–H bond of SiH4.", "about": "One reaction of two uncharged molecules in the gas. The first is a precursor for atomic layer or chemical vapour deposition, a fragment of one or the product of its earlier exchanges, and the other a co-reactant, etchant, by-product or radical that it may meet. Such reactions run where doses overlap, and are only analogues of those on a surface. The reaction was listed by rule, so the same pair may react faster in another way, and its molecules may never have been made. Each is taken as a monomer, though some, such as BH3 and many of Al's, dimerise. Formulas show which atoms are joined, and no multiple bonds.", "method": {"program": "PySCF 2.15.1, in Gaussian basis sets with density fitting. Elements beyond Kr have scalar-relativistic core potentials, and lighter ones no relativity.", "search": "The learned potential OrbMol-v2 searched each molecule's shapes, conformers and spins. It sought the path from random guesses with the bonds half made, and by drawing the free molecules together, and followed each saddle down on both sides. Isomers of one complex are taken to interconvert freely.", "structures": "The lowest few forms of each molecule and the lowest path's saddles were relaxed in ωB97X-D3(BJ), in def2-TZVP with def2-SVP on C and H. So were that path's intermediates, and the reactants' complex and the deepest one where the potential binds them by over 34 kJ/mol, in one whole spin. That functional also gave the harmonic vibrations (by finite differences), the dipoles, the Mayer bond orders and the Hirshfeld charges, whose free atoms are spherical, spin-restricted Hartree–Fock ones.", "energies": "Single points on those structures in def2-TZVPD, with no counterpoise correction. ωB97M-V is the main method, and each molecule has the spin that is lowest in it. Open shells are unrestricted, and so is a singlet saddle, pair's complex or molecule with a partly filled d shell, where ωB97X-D3(BJ) finds that lower. Those states were tested for stability only in that functional, from which the others start. The d⁰ molecules of Cr, Ru and Os were tested too, unless a doubt says otherwise, but are taken as open shells only where all four functionals prefer that by 8 kJ/mol or more, since exact exchange favours it. Other singlet molecules are restricted and untested. r²SCAN has no exact exchange, and usually puts barriers too low. Spin–orbit coupling is left out, but for the levels of free O, OH and halogen atoms, which are from separate first-order PBE0 runs in our DFT code.", "CCSD(T)": "On restricted Hartree–Fock orbitals with a frozen core, in def2-TZVPP, plus MP2's change on going to def2-QZVPP. It isn't extrapolated to a complete basis. Transition metals' outer s and p shells, and the d shells of Ga to Br and In to I, are correlated in these valence bases with no counterpoise correction, which overbinds their saddles and complexes (by up to 26 kJ/mol, or 39%, in a few tests in MP2).", "thermal_terms": "Ideal gases at 1 bar, of rigid rotors with unscaled harmonic vibrations, each in one conformer. The entropy of modes under about 100 cm⁻¹ is damped by Grimme's formula. All the methods share these terms.", "rates": "Transition-state theory from the free reactants over each saddle, with Eckart's tunnelling. That is in series with their meeting, as hard spheres 5 Å across, and with the products' parting, by detailed balance with such a meeting (or for a single product, with its falling apart at kT/h). They're forward rates, in the limit of high pressure, with any complex in a steady state. An error of 10 kJ/mol changes one eightfold at 300 °C. The shared entropies' error can be tenfold too, and isn't in the spread."}, "known_errors": ["Against measurements on small molecules, ωB97M-V missed three of our five marks. Its reaction enthalpies are off by 7 kJ/mol on average (8%) in 27 cases with no transition metal, which passed, and by 20 (24%) in 14 with one, which missed. Its 16 rates of abstraction are off threefold on average, which passed. Its 12 other rates are off twentyfold, and their changes between like cases by 106%, which missed. The worst are its only two of transition metals: Ti(NMe2)4 with NH3 is ten million times too slow, for no known reason, and Fe(CO)4 with H2, which changes spin, 20,000 times too fast. Its 20 activation energies are off by 7 kJ/mol (42%), which missed. In that order CCSD(T), which lacks that Ti case, is off by 6%, 16%, elevenfold, eightfold and 21%. Four more cases have no calculated rate. Nearly all the rates are of silanes and germanes, and none is of Mo, W, Ru, Rh or Ir, nor of an exchange between centres, a silylation, an addition to an oxo or a transfer of O.", "In 47 random cases with a rate, most of them small, a separate search from other random starts gave one over ten times higher in 1 (2%), by 300,000 times, and over ten times lower in 2.", "DFT refines only the potential's lowest saddle for a stage, unless that fails. "], "molecules": {"RhCl(CO)": {"spin": "triplet", "other_spins_over_it_kJ_mol": {"singlet, as one determinant that mixes spins (⟨S²⟩ is 0.80 in ωB97M-V), so the pure spin's gap can be twice this": {"ωB97M-V": 21.3, "PW6B95-D3(BJ)": 18.3, "PBE0-D3(BJ)": 21.6, "r²SCAN-D4": 25.5}}, "charges_e": ["Rh +0.40"], "dipole_D": 4.34, "symmetry_number": 1}, "SiH4": {"spin": "singlet", "reacting_bonds": ["Si–H 1.48 Å, order 0.96"], "charges_e": ["Si +0.29"], "dipole_D": 0.0, "symmetry_number": 12}, "RhH(SiH3)Cl(CO)": {"spin": "singlet", "reacting_bonds": ["Rh–Si 2.28 Å, order 1.02", "Rh–H 1.51 Å, order 0.92"], "charges_e": ["Rh +0.28"], "dipole_D": 2.98, "symmetry_number": 1}}, "the_parted_bond_in_the_product": "Si–H 2.50 Å, order 0.07", "reaction_enthalpy_at_298_K_kJ_mol": {"ωB97M-V": -156.8, "PW6B95-D3(BJ)": -166.0, "PBE0-D3(BJ)": -175.2, "r²SCAN-D4": -206.6, "CCSD(T)": -191.2, "range": "49.8 kJ/mol, 28% of their mean size", "signs": "agree"}, "of_which_zero_point_kJ_mol": 8.9, "reaction_entropy_at_298_K_J_mol_K": -130.8, "ωB97M-V_reaction_free_energy_at_1_bar_kJ_mol": {"100 °C": -108.0, "200 °C": -95.0, "300 °C": -82.2, "400 °C": -69.6}, "paths": [{"whole_spin": "singlet", "tries": 64, "path": "The lowest found. A lower one may exist.", "stages": [{"no_saddle_in_DFT": "On the potential the free reactants can fall together into the product with no barrier. ωB97X-D3(BJ) single points at 21 places on that approach, from +19 to -176 kJ/mol over those molecules in their lowest spins, rise by 7 kJ/mol, so there may be a barrier of up to about that, but a search from their top found no saddle of this reaction."}]}, {"whole_spin": "triplet", "tries": 216, "path": "The lowest found. A lower one may exist.", "stages": [{"saddle_between": "the reactants' complex and the product, by descents in DFT", "imaginary_mode_cm-1": "365i", "enthalpy_over_the_free_reactants_at_298_K_kJ_mol": {"ωB97M-V": 72.8, "PW6B95-D3(BJ)": 58.3, "PBE0-D3(BJ)": 46.9, "r²SCAN-D4": 8.0, "CCSD(T)": 52.7, "range": "64.8 kJ/mol, 136% of their mean size", "signs": "agree"}, "of_which_zero_point_kJ_mol": -2.6, "entropy_at_298_K_J_mol_K": -114.3, "parting": ["Si–H 3.57 Å, order 0.00"], "forming": ["Rh–Si 2.32 Å, order 0.96", "Rh–H 1.67 Å, order 0.82"], "charge_on_the_first_reactants_atoms_e": 0.07, "spin_on_them": 1.61, "structure_Å": "Rh 0.00 0.00 0.00; C 0.88 -0.15 1.69; O 1.43 -0.31 2.68; Cl -1.72 -1.04 -0.98; Si -1.57 1.41 0.96; H -2.36 2.01 -0.13; H 1.01 0.36 -1.28; H -0.79 2.47 1.66; H -2.43 0.70 1.94"}], "lowest_complexes_found": [{"what": "an intermediate with both the old and the new bonds, off the path that was found", "enthalpy_over_the_free_reactants_at_298_K_kJ_mol": {"ωB97M-V": -48.7, "PW6B95-D3(BJ)": -52.3, "PBE0-D3(BJ)": -58.5, "r²SCAN-D4": -74.1, "range": "25.4 kJ/mol, 43% of their mean size", "signs": "agree"}, "entropy_at_298_K_J_mol_K": -121.1, "parting": ["Si–H 1.56 Å, order 0.74"], "forming": ["Rh–Si 2.40 Å, order 0.53", "Rh–H 1.93 Å, order 0.25"], "other_bonds_between_the_two": ["Rh–H 1.93 Å, order 0.25"], "charge_on_the_first_reactants_atoms_e": -0.1, "spin_on_them": 1.77}]}], "rates": {"whole_spin": "singlet", "no_saddle": "The methods enter only by the reaction's free energy, so their agreement says nothing of the rate's error.", "°C": [100, 200, 300, 400], "log10_rate_constant_cm3_per_molecule_and_s": {"hard spheres": [-9.4, -9.3, -9.3, -9.2]}, "ωB97M-V_log10_chance_per_collision": [0.0, 0.0, 0.0, 0.0], "ωB97M-V_limited_at_300_°C_by": "the reactants' meeting, so this is only a ceiling, and the need to line up can make the real rate far lower"}, "doubts": ["A single product has to lose its energy in collisions, so at a reactor's low pressure the rate can be far lower, or the product may fall apart in another way.", "Some of these results are doubtful; see the notes after them."], "notes_on_the_results": {"doubts": ["A stage of the singlet path has no saddle in DFT, and its rate takes that stage to be no bottleneck.", "The rate is the singlet path's, which the reactants in their lowest spins can reach only by a change of spin. That crossing wasn't calculated, and can make it far slower.", "The triplet path, which the reactants enter with no crossing, gives a log10 rate constant of -18.7 at 300 °C in ωB97M-V, which is what would remain if they never crossed on the way in."]}, "run_times": ["search over shapes, conformers and spins, with the learned potential OrbMol-v2, 3 runs (4 to 9 atoms): 13 to 30 s each on 4 vCPUs (Intel Xeon).", "ωB97X-D3(BJ) relaxations and vibrations, and single points in four functionals, in PySCF (4 atoms): 345 s on 16 vCPUs (Intel Xeon).", "ωB97X-D3(BJ) relaxations and vibrations, and single points in four functionals, in PySCF (5 atoms): 24 s on 4 vCPUs (AMD EPYC).", "ωB97X-D3(BJ) relaxations and vibrations, and single points in four functionals, in PySCF (9 atoms): 325 s on 8 vCPUs (AMD EPYC).", "search for a reaction's path, with the learned potential OrbMol-v2, 3 runs (9 atoms): 96 to 453 s each on 16 vCPUs (AMD EPYC, Intel Xeon).", "ωB97X-D3(BJ) single points along a path, and a saddle search from its top, in PySCF, 2 runs (9 atoms): 2,851 to 3,561 s each on 8 vCPUs (AMD EPYC).", "ωB97X-D3(BJ) saddle search and vibrations, and single points in four functionals, in PySCF (9 atoms): 1,401 s on 8 vCPUs (AMD EPYC).", "ωB97X-D3(BJ) relaxation of a complex, its vibrations, and single points in four functionals, in PySCF (9 atoms): 597 s on 8 vCPUs (AMD EPYC).", "CCSD(T) in a triple-zeta basis, and MP2 in that and a quadruple-zeta one, in PySCF (9 atoms): 3,577 s on 16 vCPUs (AMD EPYC).", "CCSD(T) in a triple-zeta basis, and MP2 in that and a quadruple-zeta one, in PySCF, 2 runs (4 to 9 atoms): 470 to 776 s each on 8 vCPUs (AMD EPYC).", "CCSD(T) in a triple-zeta basis, and MP2 in that and a quadruple-zeta one, in PySCF (5 atoms): 38 s on 4 vCPUs (AMD EPYC)."]}